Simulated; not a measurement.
{"reaction": "WOF4 + CH3C(O)OH → WO(CH3C(O)O)F3 + HF", "what": "Protolysis in the gas: the CH3C(O)O of CH3C(O)OH takes the place of F on W, and that leaves with its H.", "abbreviations": {"CH3C(O)O": "acetate"}, "about": "One reaction of two uncharged molecules in the gas. The first is a precursor for atomic layer or chemical vapour deposition, a fragment of one or the product of its earlier exchanges, and the other a co-reactant, etchant, by-product or radical that it may meet. Such reactions run where doses overlap, and are only analogues of those on a surface. The reaction was listed by rule, so the same pair may react faster in another way, and its molecules may never have been made. Each is taken as a monomer, though some, such as BH3 and many of Al's, dimerise. Formulas show which atoms are joined, and no multiple bonds.", "method": {"program": "PySCF 2.15.1, in Gaussian basis sets with density fitting. Elements beyond Kr have scalar-relativistic core potentials, and lighter ones no relativity.", "search": "The learned potential OrbMol-v2 searched each molecule's shapes, conformers and spins. It sought the path from random guesses with the bonds half made, and by drawing the free molecules together, and followed each saddle down on both sides. Isomers of one complex are taken to interconvert freely.", "structures": "The lowest few forms of each molecule and the lowest path's saddles were relaxed in ωB97X-D3(BJ), in def2-TZVP with def2-SVP on C and H. So were that path's intermediates, and the reactants' complex and the deepest one where the potential binds them by over 34 kJ/mol, in one whole spin. That functional also gave the harmonic vibrations (by finite differences), the dipoles, the Mayer bond orders and the Hirshfeld charges, whose free atoms are spherical, spin-restricted Hartree–Fock ones.", "energies": "Single points on those structures in def2-TZVPD, with no counterpoise correction. ωB97M-V is the main method, and each molecule has the spin that is lowest in it. Open shells are unrestricted, and so is a singlet saddle, pair's complex or molecule with a partly filled d shell, where ωB97X-D3(BJ) finds that lower. Those states were tested for stability only in that functional, from which the others start. The d⁰ molecules of Cr, Ru and Os were tested too, unless a doubt says otherwise, but are taken as open shells only where all four functionals prefer that by 8 kJ/mol or more, since exact exchange favours it. Other singlet molecules are restricted and untested. r²SCAN has no exact exchange, and usually puts barriers too low. Spin–orbit coupling is left out, but for the levels of free O, OH and halogen atoms, which are from separate first-order PBE0 runs in our DFT code.", "CCSD(T)": "On restricted Hartree–Fock orbitals with a frozen core, in def2-TZVPP, plus MP2's change on going to def2-QZVPP. It isn't extrapolated to a complete basis. Transition metals' outer s and p shells, and the d shells of Ga to Br and In to I, are correlated in these valence bases with no counterpoise correction, which overbinds their saddles and complexes (by up to 26 kJ/mol, or 39%, in a few tests in MP2).", "thermal_terms": "Ideal gases at 1 bar, of rigid rotors with unscaled harmonic vibrations, each in one conformer. The entropy of modes under about 100 cm⁻¹ is damped by Grimme's formula. All the methods share these terms.", "rates": "Transition-state theory from the free reactants over each saddle, with Eckart's tunnelling. That is in series with their meeting, as hard spheres 5 Å across, and with the products' parting, by detailed balance with such a meeting (or for a single product, with its falling apart at kT/h). They're forward rates, in the limit of high pressure, with any complex in a steady state. An error of 10 kJ/mol changes one eightfold at 300 °C. The shared entropies' error can be tenfold too, and isn't in the spread."}, "known_errors": ["Against measurements on small molecules, ωB97M-V missed three of our five marks. Its reaction enthalpies are off by 7 kJ/mol on average (8%) in 27 cases with no transition metal, which passed, and by 20 (24%) in 14 with one, which missed. Its 16 rates of abstraction are off threefold on average, which passed. Its 12 other rates are off twentyfold, and their changes between like cases by 106%, which missed. The worst are its only two of transition metals: Ti(NMe2)4 with NH3 is ten million times too slow, for no known reason, and Fe(CO)4 with H2, which changes spin, 20,000 times too fast. Its 20 activation energies are off by 7 kJ/mol (42%), which missed. In that order CCSD(T), which lacks that Ti case, is off by 6%, 16%, elevenfold, eightfold and 21%. Four more cases have no calculated rate. Nearly all the rates are of silanes and germanes, and none is of Mo, W, Ru, Rh or Ir, nor of an exchange between centres, a silylation, an addition to an oxo or a transfer of O.", "DFT refines only the potential's lowest saddle for a stage, unless that fails. "], "molecules": {"WOF4": {"spin": "singlet", "reacting_bonds": ["W–F 1.85 Å, order 1.02"], "charges_e": ["W +1.01"], "dipole_D": 0.39, "symmetry_number": 4}, "CH3C(O)OH": {"spin": "singlet", "reacting_bonds": ["H–O 0.97 Å, order 0.95"], "dipole_D": 1.77, "symmetry_number": 1}, "WO(CH3C(O)O)F3": {"spin": "singlet", "reacting_bonds": ["W–O 2.02 Å, order 0.76; summed over that group's 2 donor atoms, 1.10"], "charges_e": ["W +0.92"], "dipole_D": 3.88, "symmetry_number": 1}, "HF": {"spin": "singlet", "reacting_bonds": ["H–F 0.93 Å, order 0.97"], "dipole_D": 1.9, "symmetry_number": 1}}, "reaction_enthalpy_at_298_K_kJ_mol": {"ωB97M-V": 0.8, "PW6B95-D3(BJ)": 2.0, "PBE0-D3(BJ)": 5.2, "r²SCAN-D4": 6.9, "CCSD(T)": -9.7, "range": "16.6 kJ/mol, of values near zero", "signs": "differ"}, "of_which_zero_point_kJ_mol": -7.4, "reaction_entropy_at_298_K_J_mol_K": -28.1, "ωB97M-V_reaction_free_energy_at_1_bar_kJ_mol": {"100 °C": 11.5, "200 °C": 14.2, "300 °C": 16.8, "400 °C": 19.3}, "paths": [{"whole_spin": "singlet", "tries": 192, "path": "The lowest that one search found. A lower one may exist.", "stages": [{"no_barrier": "On the potential the free products can fall together into the reactants' complex with no barrier. ωB97X-D3(BJ) single points at 19 places on that approach, from +1 to -80 kJ/mol over those molecules in their lowest spins, show none over 4 kJ/mol, though one between two of them wouldn't show, and that functional and basis tend to bind more than ωB97M-V does."}], "lowest_complexes_found": [{"what": "the reactants' complex", "enthalpy_over_the_free_reactants_at_298_K_kJ_mol": {"ωB97M-V": -97.6, "PW6B95-D3(BJ)": -91.5, "PBE0-D3(BJ)": -91.4, "r²SCAN-D4": -96.1, "range": "6.2 kJ/mol, 7% of their mean size", "signs": "agree"}, "entropy_at_298_K_J_mol_K": -156.7, "parting": ["W–F 1.91 Å, order 0.81", "H–O 0.99 Å, order 0.91"], "forming": ["W–O 2.31 Å, order 0.29", "H–F 1.72 Å, order 0.07"], "charge_on_the_first_reactants_atoms_e": -0.18}]}], "doubts": ["Some of these results are doubtful; see the notes after them."], "notes_on_the_results": {"doubts": ["The path here may go through as narrow a pass, whose entropy its ceiling leaves out, so the real rate may be as low as that."]}, "run_times": ["search over shapes, conformers and spins, with the learned potential OrbMol-v2, 4 runs (2 to 12 atoms): 12 to 60 s each on 4 vCPUs (AMD EPYC, Intel Xeon).", "ωB97X-D3(BJ) relaxations and vibrations, and single points in four functionals, in PySCF, 2 runs (6 to 12 atoms): 185 to 844 s each on 8 vCPUs (AMD EPYC).", "ωB97X-D3(BJ) relaxations and vibrations, and single points in four functionals, in PySCF, 2 runs (2 to 8 atoms): 10 to 142 s each on 4 vCPUs (AMD EPYC).", "search for a reaction's path, with the learned potential OrbMol-v2, 2 runs (14 atoms): 329 to 378 s each on 16 vCPUs (AMD EPYC, Intel Xeon).", "ωB97X-D3(BJ) saddle search and vibrations, and single points in four functionals, in PySCF (14 atoms): 3,354 s on 16 vCPUs (AMD EPYC).", "ωB97X-D3(BJ) relaxation of a complex, its vibrations, and single points in four functionals, in PySCF, 2 runs (14 atoms): 985 to 1,064 s each on 16 vCPUs (Intel Xeon).", "CCSD(T) in a triple-zeta basis, and MP2 in that and a quadruple-zeta one, in PySCF, 2 runs (12 to 14 atoms): 3,633 to 4,618 s each on 32 vCPUs (AMD EPYC).", "ωB97X-D3(BJ) single points along a path, in PySCF (14 atoms): 373 s on 16 vCPUs (AMD EPYC).", "CCSD(T) in a triple-zeta basis, and MP2 in that and a quadruple-zeta one, in PySCF, 2 runs (6 to 8 atoms): 94 to 486 s each on 8 vCPUs (AMD EPYC).", "CCSD(T) in a triple-zeta basis, and MP2 in that and a quadruple-zeta one, in PySCF (2 atoms): 4 s on 4 vCPUs (AMD EPYC)."]}